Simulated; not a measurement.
{"material": "Pmc2₁ AlInN₂(100) [wurtzite (11-20)] on R-3 CaSnF₆(01-12)", "family": "junctions of semiconductors and insulators", "design": {"substrate": "CaSnF6", "film": "AlInN2", "fit": 1}, "method": "One abrupt interface between two stoichiometric slabs in vacuum, at 0 K, with the film strained to the substrate. Indices are on the axes of each space group's standard setting. Each crystal was relaxed beforehand in r²SCAN+rVV10 in VASP. The learned potential PET-MAD ranked its faces and endings, and with D3 chose the arrangement, and but for magnetic metals and some other magnets set the film's thinning and inner displacements and each slab's far face, which DFT holds as they are. r²SCAN+rVV10 in our DFT code (PAW, 480 eV, dipole correction) relaxed up to 6 Å on each side of the interface, and the same atoms of each slab alone, for up to three pairs of endings. The values are those of the pair with the highest work of separation less the cost of its two cuts, which is the potential's less what the bare slabs gain in DFT. Band edges are those of the unstrained bulk crystals in HSE06, plus any spin–orbit shift from r²SCAN in VASP, lined up by the atoms' potentials in each slab's middle, and followed to the interface along any field there.", "check_against_measurements": {"summary": "The valence offsets were compared with published measurements on 103 pairs, whatever face was measured, and the conduction offsets on 40, many of them derived from measured gaps. They were 0.91 and 0.93 eV off (root mean square). Half of the valence offsets were within 0.38 eV, but 19 missed by over 1 eV, and the worst by 3.9 eV. Sorted afterwards, those with a face that is said to be made neutral by a partly filled plane, or with a warning of a field, did no better than predicting no change, and those with a gap of over 6 eV were about 1.2 eV off. The work and the dipole are unchecked. About a fifth of the library was added after this comparison: most of its magnets, ordered alloys and semimetals, every crystal of over 24 atoms, and those with Pr, Nd or a noble gas.", "properties": {"valence offset": {"bar": "missed, with a mean error in a change of 0.92 eV, against a bar of 0.35 and 1.76 for predicting no change", "least_change_taken_as_resolved": "0.95 eV"}, "conduction offset": {"bar": "missed, with a mean error in a change of 0.70 eV, against a bar of 0.35 and 1.42 for predicting no change", "least_change_taken_as_resolved": "0.95 eV"}}}, "known_limit": "Our DFT code often warns that a k-mesh, which is shifted off Γ, lacks the crystal's symmetry. For 107 bulk crystals with that warning, the HSE06 gaps were within 0.1 eV of VASP's. Its effect on the slabs is untested.", "warnings": ["Under this face, AlInN₂'s ordered cell has planes with unlike shares of In and Al, where a random alloy's are alike. So its bare levels and the values belong to this ordering and ending, and needn't be the alloy's.", "AlInN₂ is a small ordered cell, which stands for a crystal whose mixed atoms are usually disordered. Its gap and band edges may differ from a random one's by a few tenths of an eV.", "Nothing tests how far the two crystals would react in time, or whether this interface could be grown. Other faces, endings or oxygen contents can give very different values."], "caution": "Some of these results are doubtful; see the notes after them.", "substrate": {"formula": "CaSnF6", "space_group": "R-3", "lattice_lengths_A": [5.176, 5.176, 15.222], "face": "(01-12)", "cells_in_the_ending": 1, "outer_planes_before_relaxing": "F, F₂ at 1.2 Å, CaSn at 1.8 Å, F₂ at 2.4 Å (the cut goes through a plane of F₂, and leaves it partly filled, with F)", "on_the_relaxed_bare_face": "each element's outermost atom lies at a depth of 0.0 Å for F, 1.7 Å for Sn and 1.8 Å for Ca", "hse06_gap_eV": 7.97, "r2scan_rvv10_gap_without_spin_orbit_coupling_eV": 6.47, "spin_orbit_coupling_included": true, "bare_ionisation_energy_eV": 11.69, "bare_electron_affinity_eV": 3.72}, "film": {"formula": "AlInN2", "space_group": "Pmc2_1", "lattice_lengths_A": [3.288, 5.762, 5.368], "face": "(100)", "cells_in_the_ending": 1, "outer_planes_before_relaxing": "Al₂N₂, In₂N₂ at 1.6 Å", "on_the_relaxed_bare_face": "each element's outermost atom lies at a depth of 0.0 Å for N, 0.3 Å for Al and 1.6 Å for In", "note": "The lattice lengths are the unstrained crystal's, and the bare levels the strained film's.", "hse06_gap_eV": 2.51, "r2scan_rvv10_gap_without_spin_orbit_coupling_eV": 1.75, "spin_orbit_coupling_included": true, "bare_ionisation_energy_eV": 6.84, "bare_electron_affinity_eV": 4.33}, "fit": "1 cell of AlInN₂(100) on 1 of CaSnF₆(01-12), with [001] along [2-1-10], in 30.5 Å² and 88 atoms; the film is strained by +2.2% and −3.6% in the plane and +0.4% along its normal", "values": {"valence_offset_eV": 4.41, "conduction_offset_eV": -1.05, "work_of_separation_J_per_m2": 2.28, "shortest_distance_across_A": 1.75, "interface_dipole_eV": -0.44, "alignment": "straddling (type I), with the lower conduction edge in AlInN₂ and the higher valence edge in AlInN₂"}, "standard_errors": {}, "definitions": {"valence_offset_eV": "The film's valence edge less the substrate's.", "conduction_offset_eV": "The film's conduction edge less the substrate's.", "work_of_separation_J_per_m2": "The energy to part the interface into two relaxed slabs, with the film still strained.", "shortest_distance_across_A": "The shortest distance between an atom of the substrate and one of the film.", "interface_dipole_eV": "How far joining raises the film's levels against the substrate's, from where a common vacuum level puts them."}, "search": ["the learned potential PET-MAD, with D3's dispersion, relaxed 32 placings of 2 pairs of endings, and has a work of separation of 2.31 J/m² for this one", "CaSnF₆ ends, before relaxing and in one cell of its face, in F, F₂ at 1.2 Å, CaSn at 1.8 Å, F₂ at 2.4 Å (the cut goes through a plane of F₂, and leaves it partly filled, with F)", "AlInN₂ ends, before relaxing and in one cell of its face, in Al₂N₂, In₂N₂ at 1.6 Å", "AlInN₂'s indices are on its ordered cell's axes, and its (100) is the (11-20) face of its parent wurtzite"], "other_endings": ["in the same DFT with AlInN₂ ending in In₂N₂, Al₂N₂ at 1.6 Å, which ranks 0.94 J/m² behind: valence offset +4.32 eV, conduction offset −1.13 eV, dipole −1.77 eV and work of separation 1.34 J/m², with a bare ionisation energy of 5.59 eV for AlInN₂ and N–Sn nearest across (its joined cell's furthest atom, of F, moved 1.43 Å; less sure, for a rearranged joined cell)"], "bonding": "shortest distance across 1.75 Å (Al–F, the film's atom first); contacts within 1.17 times their covalent radii and 0.7 Å of both atoms' shortest: Al–F 6.6 per nm² at 1.75–1.77 Å, N–Sn 3.3 per nm² at 2.08 Å, N–Ca 3.3 per nm² at 2.50 Å", "structure": {"cell_A": [[5.176, 0.0, 0.0], [0.0, 5.889, 0.0], [0.0, 0.0, 51.2]], "symbols": "F F F Ca Sn F F F F F F Ca Sn F F F F F F Ca Sn F F F F F F Ca Sn F F F F F F Ca Sn F F F In In N N Al Al N N In In N N Al Al N N In In N N Al Al N N In In N N Al Al N N In In N N Al Al N N In In N N Al Al N N", "substrate_atoms": 40, "positions_from_the_learned_potential_A": [[3.51, 5.85, 6.86], [1.76, 3.86, 7.97], [1.03, 0.7, 8.04], [0.06, 2.58, 8.66], [2.65, 5.56, 8.54], [4.18, 4.45, 9.17], [3.44, 1.38, 9.2], [1.89, 5.27, 10.36], [0.81, 2.3, 10.71], [4.38, 0.3, 11.89], [3.59, 3.02, 11.9], [2.59, 4.95, 12.49], [0.0, 2.01, 12.49], [1.6, 1.0, 13.08], [0.8, 3.71, 13.08], [4.38, 1.7, 14.27], [3.38, 4.59, 14.57], [1.79, 2.58, 15.76], [0.99, 5.29, 15.76], [0.0, 1.34, 16.35], [2.59, 4.28, 16.35], [4.18, 3.27, 16.94], [3.39, 0.1, 16.95], [1.79, 3.98, 18.14], [0.79, 0.97, 18.43], [4.38, 4.85, 19.62], [3.58, 1.68, 19.62], [2.59, 3.61, 20.21], [0.0, 0.67, 20.21], [1.58, 5.54, 20.77], [0.8, 2.36, 20.88], [4.17, 0.3, 21.83], [2.7, 3.88, 23.01], [4.93, 1.8, 23.77], [0.26, 4.35, 23.22], [3.76, 5.73, 23.99], [1.3, 2.96, 24.12], [2.24, 1.39, 23.38], [1.63, 5.39, 25.23], [4.16, 3.72, 25.34], [3.49, 5.46, 44.32], [0.9, 3.57, 44.33], [1.42, 5.6, 44.34], [4.01, 3.44, 44.34], [0.94, 0.62, 42.77], [3.52, 2.52, 42.77], [4.26, 0.8, 42.79], [1.67, 2.35, 42.79], [3.55, 5.53, 41.11], [0.96, 3.5, 41.11], [1.38, 5.63, 41.1], [3.97, 3.4, 41.1], [0.92, 0.63, 39.46], [3.5, 2.51, 39.46], [4.23, 0.77, 39.46], [1.64, 2.37, 39.46], [3.53, 5.53, 37.81], [0.95, 3.5, 37.81], [1.37, 5.62, 37.81], [3.96, 3.41, 37.81], [0.92, 0.63, 36.16], [3.5, 2.51, 36.16], [4.23, 0.77, 36.16], [1.64, 2.37, 36.16], [3.53, 5.53, 34.51], [0.95, 3.5, 34.51], [1.37, 5.62, 34.51], [3.96, 3.41, 34.51], [0.92, 0.63, 32.86], [3.5, 2.51, 32.86], [4.23, 0.77, 32.86], [1.64, 2.37, 32.86], [3.53, 5.53, 31.21], [0.95, 3.5, 31.21], [1.37, 5.62, 31.21], [3.96, 3.41, 31.21], [0.91, 0.65, 29.58], [3.5, 2.5, 29.59], [4.22, 0.77, 29.56], [1.63, 2.38, 29.52], [3.58, 5.53, 27.84], [0.97, 3.54, 27.83], [1.42, 5.65, 27.97], [3.99, 3.4, 28.01], [0.93, 0.65, 26.38], [3.59, 2.47, 26.41], [4.3, 0.8, 26.25], [1.72, 2.4, 26.08]], "relaxed_positions_A": [[3.51, 5.85, 6.86], [1.76, 3.86, 7.97], [1.03, 0.7, 8.04], [0.06, 2.58, 8.66], [2.65, 5.56, 8.54], [4.18, 4.45, 9.17], [3.44, 1.38, 9.2], [1.89, 5.27, 10.36], [0.81, 2.3, 10.71], [4.38, 0.3, 11.89], [3.59, 3.02, 11.9], [2.59, 4.95, 12.49], [0.0, 2.01, 12.49], [1.6, 1.0, 13.08], [0.8, 3.71, 13.08], [4.38, 1.7, 14.27], [3.38, 4.59, 14.57], [1.79, 2.58, 15.76], [0.99, 5.29, 15.76], [0.0, 1.34, 16.35], [2.59, 4.28, 16.35], [4.18, 3.27, 16.94], [3.39, 0.1, 16.95], [1.79, 3.98, 18.14], [0.79, 0.97, 18.43], [4.38, 4.85, 19.62], [3.58, 1.68, 19.62], [2.59, 3.61, 20.21], [0.0, 0.67, 20.21], [1.59, 5.54, 20.74], [0.81, 2.36, 20.86], [4.16, 0.28, 21.81], [2.68, 3.9, 22.97], [4.97, 1.78, 23.7], [0.24, 4.33, 23.18], [3.77, 5.73, 23.97], [1.29, 2.97, 24.1], [2.28, 1.42, 23.36], [1.62, 5.38, 25.2], [4.18, 3.7, 25.3], [3.49, 5.46, 44.32], [0.9, 3.57, 44.32], [1.42, 5.6, 44.34], [4.01, 3.44, 44.33], [0.94, 0.62, 42.76], [3.52, 2.53, 42.76], [4.25, 0.8, 42.78], [1.67, 2.35, 42.78], [3.55, 5.54, 41.1], [0.96, 3.5, 41.1], [1.38, 5.63, 41.09], [3.97, 3.4, 41.09], [0.91, 0.63, 39.45], [3.5, 2.51, 39.45], [4.23, 0.78, 39.45], [1.64, 2.37, 39.45], [3.53, 5.53, 37.8], [0.94, 3.5, 37.8], [1.37, 5.62, 37.8], [3.96, 3.41, 37.8], [0.91, 0.63, 36.15], [3.5, 2.51, 36.15], [4.23, 0.78, 36.15], [1.64, 2.37, 36.15], [3.53, 5.53, 34.5], [0.94, 3.5, 34.5], [1.37, 5.62, 34.5], [3.96, 3.41, 34.5], [0.91, 0.63, 32.85], [3.5, 2.51, 32.85], [4.23, 0.78, 32.85], [1.64, 2.37, 32.85], [3.53, 5.53, 31.2], [0.94, 3.5, 31.2], [1.37, 5.62, 31.2], [3.96, 3.41, 31.2], [0.91, 0.65, 29.57], [3.5, 2.5, 29.58], [4.23, 0.77, 29.55], [1.63, 2.38, 29.5], [3.58, 5.54, 27.83], [0.97, 3.54, 27.82], [1.41, 5.66, 27.96], [3.98, 3.41, 27.98], [0.93, 0.64, 26.36], [3.59, 2.47, 26.39], [4.3, 0.8, 26.21], [1.71, 2.4, 26.05]], "largest_force_eV_per_A": 0.062}, "notes_on_the_results": {"warnings": ["CaSnF₆'s bare levels, and so the dipole, are those of its partly filled plane, and may be far from a real surface's. So may the line-up, where the crystals hardly bond.", "The joined cell has rearranged, moving an atom of F in CaSnF₆ by 3.0 Å, and another search could end elsewhere.", "The crystals have begun to react or mix, and the values include that. These atoms have lost at least half of their shortest bonds to their own crystal, and are bonded to the other: 2 F of CaSnF₆ (from Sn to Al)."]}, "run_times": ["structure search with the learned potential PET-MAD and D3 (88 atoms): 252 s on 16 vCPUs (AMD EPYC).", "r²SCAN+rVV10 potentials and edges of a bulk crystal in our DFT code, 2 runs (8 atoms): 5 to 6 s each on 16 vCPUs (AMD EPYC).", "HSE06 band edges of a bulk crystal in our DFT code, 2 runs (8 atoms): 7 to 9 s each on 16 vCPUs (AMD EPYC).", "r²SCAN+rVV10 relaxation of a slab in our DFT code, 5 runs (40 to 88 atoms): 43 to 284 s each on 16 vCPUs (Intel Xeon).", "r²SCAN+rVV10 single point of a slab in our DFT code, 5 runs (40 to 88 atoms): 26 to 74 s each on 16 vCPUs (Intel Xeon)."]}